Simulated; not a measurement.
{"property": "nucleation of a metal on a surface: a small cluster, flat against heaped", "metal": "Sn", "atoms": 6, "substrate": "monolayer 1T-SnS₂", "series": ["Sn clusters on monolayer 1T-SnS₂, by the number of atoms", "Clusters of 6 atoms on monolayer 1T-SnS₂, by the metal", "Clusters of 6 Sn atoms, by the substrate"], "slab": "It's one free-standing layer. Its cell has 48 atoms.", "method": "Plane-wave PAW DFT, with a dipole correction, a 2×2 k-mesh and 0.03 eV of Gaussian smearing, from which the energies are extrapolated to none. r²SCAN+rVV10 (cutoff 450 eV) chose the structures. PBEsol (420 eV) and rev-vdW-DF2 (420 eV) relaxed those again wherever they give a value, with no wider search. Each of these has its own lattice constant. HSE06+D3(BJ) (420 eV) gives single points on r²SCAN+rVV10's structures. In the DFT code each final energy had a search for lower electronic states with collinear spins, which doesn't try every magnetic order. There is no spin–orbit, zero-point or thermal term, and no vibrations were calculated. The free atom is in each method's lowest state, which needn't be the real atom's.", "search": "The learned potentials PET-MAD-S v1.6.0 and PET-OMat-S v1.0.0 (with D3) and a third one relaxed 510 random, grown and altered starts, and any that split or came within 4.3 Å of its periodic image was dropped. r²SCAN+rVV10 at 450 eV on a 1×1 k-mesh shifted off Γ began to relax 21 of their low structures, and went on with 7, of which 3 had the full settings. A potential also chose some of the relaxations' steps, but every structure here ends on DFT's own forces (at most 0.06 eV/Å, or 0.08 in the other relaxed methods).", "definitions": "A cluster is heaped if an atom sits on top of others, or stands over 1.2 Å above one and clearly further from the slab, so an upright one counts. Any other is called flat, and can be tilted, puckered or even three-dimensional. Either may be a saddle. One under which a bond of the slab has parted counts apart, as reacted. Reactions, alloying and defects weren't searched for. But for their difference, the energies are of the lower of flat and heaped, and a positive binding is a gain.", "known_errors": "This method missed our own marks against measurements. In r²SCAN+rVV10, dimers' binding on metals had a median error of 47% (0.09 eV; always guessing the measured median gives 34%), too strong in 6 of 14, with the right sign in 10 of 11 changes over 0.1 eV. Lone atoms' binding, nearly all on metals, had a median error of 26% (0.53 eV; always guessing the measured median gives 15%), too strong in 21 of 26, with the right sign in 48 of 62 changes over 0.1 eV. Whether the flat cluster of six is the lower gave the observed wetting in 50 of 59 pairs, and wrongly said 'wets' in 9 and 'does not wet' in 0, while guessing that metals alone are wetted gets 50. No nitride, silica or passivated face was among these. A search of twice the effort from another seed, on 25 random pairs of this sort, ended over 0.1 eV lower for 8 of 129 structures and as much higher for 1 (by at most 1.2 eV, or 11% of that one's binding against free atoms). It found 6 forms that the first hadn't, and missed 3. With a denser mesh (and a metal one layer thicker) or a wider sheet, the binding per atom of 12 clusters of four against free atoms moved by at most 0.09 eV (2%). Heaped less flat moved by at most 0.11 eV (10% of its mean size), but for one case whose new search missed the lowest heap, by 2.0 eV.", "doubts": ["Some of these results are doubtful; see the notes after them."], "energies_eV": {"heaped less flat, for the whole cluster (positive if flat is lower)": {"r²SCAN+rVV10": 0.07, "PBEsol": 0.04, "rev-vdW-DF2": 0.39, "HSE06+D3(BJ)": 0.54}, "binding per atom, against lone adatoms": {"r²SCAN+rVV10": 0.49, "PBEsol": 0.14, "rev-vdW-DF2": 0.1, "HSE06+D3(BJ)": 0.67}, "binding of the last atom, against a lone adatom": {"r²SCAN+rVV10": 0.92, "PBEsol": 0.39, "rev-vdW-DF2": 0.49}, "binding per atom, against free atoms": {"r²SCAN+rVV10": 2.81, "PBEsol": 3.07, "rev-vdW-DF2": 2.97, "HSE06+D3(BJ)": 2.96}, "binding against two clusters, of 4 and 2 atoms": {"r²SCAN+rVV10": 1.01, "PBEsol": 0.62, "rev-vdW-DF2": 0.66, "HSE06+D3(BJ)": 1.66}, "binding against two clusters, of 3 and 3 atoms": {"r²SCAN+rVV10": 1.27, "PBEsol": 0.78, "rev-vdW-DF2": 0.76}}, "agreement_on_the_sign": {"heaped less flat, for the whole cluster (positive if flat is lower)": "too close to tell, as a value is within 0.05 eV of zero", "binding per atom, against lone adatoms": "all 4 methods agree"}, "structures_in_r²SCAN+rVV10": {"surface_cell_ang": [[14.62, 0.0], [7.31, 12.66]], "flat": {"shape": "planar", "raised_atoms": 0, "distances_between_neighbours_ang": [3.05, 3.05, 3.05, 3.08, 3.09, 3.09, 3.74, 3.74, 3.74], "each_atom's_nearest_in_the_slab_ang": ["S 2.54", "S 2.55, S 2.55", "S 2.55, S 2.55", "S 2.54", "S 2.55, S 2.55", "S 2.54"], "heights_over_the_clean_slab's_highest_atom_but_H_ang": [2.5, 2.06, 2.06, 2.51, 2.06, 2.51], "largest_move_of_a_slab_atom_but_H_ang": 0.71, "bader_charge_e": 3.14, "atoms'_Hirshfeld_moments_muB": [0.0, 0.0, 0.0, 0.0, 0.0, 0.0], "moment_of_the_cell_muB": 0.0, "highest_filled_and_lowest_empty_level_on_the_mesh_from_the_vacuum_eV": [-4.34, -3.7], "binding_within_the_cluster_lifted_off_and_frozen_eV": 12.55, "binding_of_that_frozen_cluster_to_the_slab_eV": 4.32, "distance_to_its_periodic_image_ang": 9.0, "atoms_from_its_middle_ang": ["Sn -3.47 -0.01 0.22", "Sn -1.06 -1.89 -0.22", "Sn -1.10 1.86 -0.22", "Sn 1.72 3.01 0.22", "Sn 2.16 0.03 -0.22", "Sn 1.75 -3.00 0.22"], "nearest_slab_atoms_ang": ["S -3.66 0.01 -2.31", "S 1.84 3.16 -2.31", "S 1.82 -3.18 -2.31", "S 0.00 0.00 -1.57", "S -1.74 -3.29 -2.23", "S 3.73 0.14 -2.23", "S -1.98 3.16 -2.23"]}, "heaped": {"shape": "three-dimensional", "raised_atoms": 1, "distances_between_neighbours_ang": [2.97, 2.97, 2.97, 2.97, 2.97, 3.15, 3.16, 3.17, 3.17, 3.19], "each_atom's_nearest_in_the_slab_ang": ["S 2.79", "S 2.60", "S 2.82", "S 2.60", "S 2.77", "S 4.29"], "heights_over_the_clean_slab's_highest_atom_but_H_ang": [2.43, 2.41, 2.72, 2.41, 2.43, 3.74], "largest_move_of_a_slab_atom_but_H_ang": 0.23, "bader_charge_e": 1.49, "atoms'_Hirshfeld_moments_muB": [0.0, 0.0, 0.0, 0.0, 0.0, 0.0], "moment_of_the_cell_muB": 0.0, "work_function_eV": 4.49, "binding_within_the_cluster_lifted_off_and_frozen_eV": 14.07, "binding_of_that_frozen_cluster_to_the_slab_eV": 2.72, "distance_to_its_periodic_image_ang": 9.6, "atoms_from_its_middle_ang": ["Sn 1.62 -2.16 -0.26", "Sn 2.50 0.86 -0.28", "Sn -0.03 2.75 0.03", "Sn -2.52 0.81 -0.28", "Sn -1.57 -2.20 -0.26", "Sn 0.00 -0.04 1.05"], "nearest_slab_atoms_ang": ["S -1.84 0.57 -2.78", "S 1.84 0.56 -2.78", "S 0.01 -2.45 -2.52", "S 0.00 3.63 -2.65", "S 3.72 -2.57 -2.68", "S -3.72 -2.57 -2.67"]}}, "states_in_HSE06+D3(BJ)": {"flat": {"moment_of_the_cell_muB": 0.0, "highest_filled_and_lowest_empty_level_on_the_mesh_from_the_vacuum_eV": [-4.44, -3.46]}, "heaped": {"moment_of_the_cell_muB": 0.0, "work_function_eV": 4.39}, "clean slab": {"band_edges_from_the_vacuum_on_a_3x3_mesh_through_Gamma_eV": [-7.41, -4.94]}, "D3's_part_of_heaped_less_flat_which_can_jump_with_coordination_eV": 0.12}, "lone_adatom": {"binding_against_the_free_atom_eV": {"r²SCAN+rVV10": 2.32, "PBEsol": 2.93, "rev-vdW-DF2": 2.87, "HSE06+D3(BJ)": 2.3}, "in_r²SCAN+rVV10": {"each_atom's_nearest_in_the_slab_ang": ["S 2.61, S 2.61, S 2.62"], "heights_over_the_clean_slab's_highest_atom_but_H_ang": [1.66], "largest_move_of_a_slab_atom_but_H_ang": 0.1, "bader_charge_e": 1.0, "atoms'_Hirshfeld_moments_muB": [0.0], "moment_of_the_cell_muB": 0.0, "highest_filled_and_lowest_empty_level_on_the_mesh_from_the_vacuum_eV": [-4.79, -4.74]}}, "free_atom's_unpaired_electrons": {"r²SCAN+rVV10": 2.0, "PBEsol": 2.0, "rev-vdW-DF2": 2.0, "HSE06+D3(BJ)": 2.0}, "clean_slab_in_r²SCAN+rVV10": {"band_edges_from_the_vacuum_on_a_3x3_mesh_through_Gamma_eV": [-7.12, -5.16]}, "other_runs": "Those of the lone adatom, the clean slab and the other references are in this pair's record of two atoms, and each smaller cluster's in its own.", "notes_on_the_results": {"doubts": ["The program questioned the state or energy of the free atom in PBEsol (fractionally_occupied_shell) and the free atom in rev-vdW-DF2 (fractionally_occupied_shell)."]}, "run_times": ["relaxations with a learned potential, and not DFT, 5 runs (54 atoms): 1 to 26 s each on one shared H100.", "search for a cluster's structures on the learned potential PET-MAD-S v1.6.0 (54 atoms): 240 s on 8 vCPUs (AMD EPYC).", "search for a cluster's structures on the learned potential PET-OMat-S v1.0.0 (54 atoms): 155 s on 8 vCPUs (Intel Xeon).", "r²SCAN+rVV10 points of a first look at a cluster, in the DFT code, 10 runs (54 atoms): 10 to 13 s each on one H100.", "r²SCAN+rVV10 points of a first look at a cluster (first steps chosen on PET-MAD-S v1.6.0, corrected to them), in the DFT code, 6 runs (54 atoms): 17 to 28 s each on one H100.", "r²SCAN+rVV10 points of a first look at a cluster (first steps chosen on PET-OMat-S v1.0.0, corrected to them), in the DFT code, 5 runs (54 atoms): 16 to 25 s each on one H100.", "r²SCAN+rVV10 points that relax a cluster, in the DFT code, 2 runs (54 atoms): 10 to 11 s each on one H100.", "r²SCAN+rVV10 points that relax a cluster (first steps chosen on PET-OMat-S v1.0.0, corrected to them), in the DFT code, 3 runs (54 atoms): 18 to 23 s each on one H100.", "r²SCAN+rVV10 points that relax a cluster (first steps chosen on PET-MAD-S v1.6.0, corrected to them), in the DFT code, 2 runs (54 atoms): 16 to 25 s each on one H100.", "r²SCAN+rVV10 points that relax a cluster, with the search for lower states, in the DFT code, 2 runs (54 atoms): 15 to 18 s each on one H100.", "r²SCAN+rVV10 points that relax a cluster, with the search for lower states (first steps chosen on PET-MAD-S v1.6.0, corrected to them), in the DFT code (54 atoms): 37 s on one H100.", "PBEsol points that relax a cluster, with the search for lower states, in the DFT code, 2 runs (54 atoms): 14 to 15 s each on one H100.", "rev-vdW-DF2 points that relax a cluster, with the search for lower states, in the DFT code, 2 runs (54 atoms): 15 s each on one H100.", "HSE06+D3(BJ) single point of a cluster on its slab, with the search for lower states, in the DFT code, 2 runs (54 atoms): 28 to 30 s each on one H100.", "r²SCAN+rVV10 single points of a cluster lifted off its slab, with the search for lower states, in the DFT code, 2 runs (6 atoms): 10 to 17 s each on one H100."]}